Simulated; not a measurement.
{"formula": "LaY15O24", "space_group": "C2", "property": "elastic stiffness", "method": {"name": "r²SCAN, from the stresses under strains of about 1% with the atoms relaxed, at 0 K", "program": "dft", "known_error": "In our tests of r²SCAN on semiconductors and insulators without moments, the bulk modulus was typically 6% from the measured one (167 crystals), and the shear modulus 4%, mostly too high (57)."}, "notes": ["The constants are the independent ones, in Voigt's notation, with x along a and y in the plane of a and b.", "The first three moduli are a polycrystal's, as Hill's means of Reuss's and Voigt's bounds, and they give the sound speeds and the Debye temperature. The hydrostatic bulk modulus is a single crystal's, in the limit of zero pressure. The minimum conductivity is Cahill's estimate of what vibrations alone would carry in the same solid fully disordered, at high temperature, and isn't the crystal's.", "An elastically stable crystal can still have unstable vibrations.", "The remaining notes are on the crystal's structure and ground state.", "The gap in r²SCAN is typically 20 to 30% too narrow, by our tests."], "structure": {"cell": {"a": 15.03, "b": 10.663, "c": 10.654, "beta": 134.82}, "sites": [["La", "2a", 0, 0.0006, 0], ["Y", "2a", 0, 0.5058, 0], ["Y", "2b", 0, 0.4396, 0.5], ["Y", "2b", 0, 0.9404, 0.5], ["Y", "4c", 0.0324, 0.7202, 0.2847], ["Y", "4c", 0.0342, 0.2244, 0.7833], ["Y", "4c", 0.2473, 0.2197, 0.745], ["Y", "4c", 0.2476, 0.4712, 0.5282], ["Y", "4c", 0.2491, 0.4733, 0.033], ["Y", "4c", 0.2486, 0.7244, 0.7482], ["O", "4c", 0.1087, 0.0923, 0.7068], ["O", "4c", 0.1094, 0.3534, 0.0115], ["O", "4c", 0.1092, 0.5925, 0.5117], ["O", "4c", 0.1159, 0.8459, 0.2209], ["O", "4c", 0.117, 0.3217, 0.4773], ["O", "4c", 0.1201, 0.6255, 0.981], ["O", "4c", 0.1195, 0.8224, 0.7605], ["O", "4c", 0.1243, 0.1264, 0.2712], ["O", "4c", 0.1506, 0.5792, 0.2806], ["O", "4c", 0.151, 0.8633, 0.5222], ["O", "4c", 0.1537, 0.3634, 0.7831], ["O", "4c", 0.158, 0.0887, 0.0239]], "relaxed_in": "r²SCAN", "starting_structure": "a guess, made by putting other elements into another crystal's structure, and relaxing or resizing it with learned potentials"}, "values": {"bulk_modulus_GPa": 146, "shear_modulus_GPa": 63.6, "young_modulus_GPa": 167, "poisson_ratio": 0.31, "elastically_stable": true, "elastic_constants_GPa": {"C11": 234, "C12": 109, "C13": 91.2, "C22": 218, "C23": 112, "C33": 237, "C44": 74.3, "C55": 53.1, "C66": 68.5, "C15": -0.3, "C25": 0.0, "C35": -0.1, "C46": -0.6}, "density_g_per_cm3": 5.09, "hydrostatic_bulk_modulus_GPa": 146, "bulk_modulus_bounds_GPa": [146, 146], "shear_modulus_bounds_GPa": [62.9, 64.3], "universal_anisotropy_index": 0.11, "bulk_over_shear_modulus": 2.3, "young_moduli_along_x_y_z_GPa": [173, 143, 173], "linear_compressibilities_along_x_y_z_per_TPa": [2.34, 2.26, 2.25], "longitudinal_sound_speed_km_per_s": 6.74, "transverse_sound_speed_km_per_s": 3.54, "mean_sound_speed_km_per_s": 3.95, "debye_temperature_K": 476, "minimum_lattice_thermal_conductivity_W_per_m_K": 1.3}, "ground_state": {"method": "r²SCAN", "program": "dft", "energy_above_hull_meV_per_atom": 7, "magnetic_order": "none"}, "run_times": {"this_property": ["r²SCAN relaxation in a fixed cell for the elastic constants, 9 runs (40 atoms, 32 k-points): from 33 s (3 steps) to 86 s (4 steps) on 16 vCPUs (AMD EPYC), summing to 9.4 min."]}}